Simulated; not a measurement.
{"formula": "FrCr5Te8", "space_group": "C2/m", "property": "Bader charges", "method": {"name": "r²SCAN+rVV10, with Bader's analysis of the density", "program": "our DFT code", "known_error": "In our tests on over 100 crystals, our DFT code's and VASP's mean charges of an element differed by 0.01 e in the median, and by about 0.3 e at most, in perchlorates, where our DFT code's match a calculation with all the electrons."}, "notes": ["Sites are numbered by element in the order of the structure's list, and are given only where an element's atoms differ by 0.05 e or more.", "A Bader charge is not an oxidation state: in a salt it's usually smaller, and in an alloy it also counts how the atoms share the space.", "Our own script averages the atoms' charges, and gives any maximum of the density on a bond between two like atoms of a non-metal or metalloid to those atoms.", "Electrons between the atoms, as in an electride, count as an atom's unless the density has a maximum there.", "The values leave out spin–orbit coupling.", "The remaining notes are on the crystal's structure and ground state.", "Nearly all the compounds of Fr from which the hull is built are copies of like elements' compounds, so a missing competing phase is likelier than usual.", "r²SCAN+rVV10 can give a metal moments that are too large, or that the real one lacks, and can choose the wrong order.", "r²SCAN's large moments on Cr made several metals' volumes over 5% too large in our tests."], "values": {"mean_charges_e": {"Fr": 0.78, "Cr": 1.0, "Te": -0.72}, "charges_of_unlike_sites_e": {"Te1": -0.73, "Te2": -0.78, "Te3": -0.67, "Te4": -0.72}, "mean_basin_volumes_Å3": {"Fr": 40.1, "Cr": 12.3, "Te": 35.8}}, "structure": {"cell": {"a": 20.507, "b": 3.999, "c": 9.754, "beta": 104.16}, "sites": [["Fr", "2a", 0, 0, 0], ["Cr", "2d", 0, 0.5, 0.5], ["Cr", "4i", 0.1604, 0, 0.4867], ["Cr", "4i", 0.2041, 0, 0.8315], ["Te", "4i", 0.0736, 0, 0.6575], ["Te", "4i", 0.2604, 0, 0.3413], ["Te", "4i", 0.3286, 0, 0.0082], ["Te", "4i", 0.4102, 0, 0.6661]], "relaxed_in": "r²SCAN+rVV10", "starting_structure": "a guess, made by putting other elements into another crystal's structure, with its cell estimated from like compounds, by learned potentials and a fit to DFT's volumes"}, "ground_state": {"method": "r²SCAN+rVV10", "program": "our DFT code", "energy_above_hull_meV_per_atom": 0, "magnetic_order": "ferromagnetic"}, "run_times": {"this_property": ["Our DFT code, r²SCAN+rVV10 single point with Bader charges (14 atoms, 320 k-points, spin-polarised): 2.7 min on 16 vCPUs (Intel Xeon)."]}}